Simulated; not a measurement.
{"material": "P6₃/mmc MoSe₂(0001) on F-43m GaAs(110)", "family": "junctions of semiconductors and insulators", "design": {"substrate": "GaAs", "film": "MoSe2", "fit": 1}, "method": "One abrupt interface between two stoichiometric slabs in vacuum, at 0 K, with the film strained to the substrate. Indices are on the axes of each space group's standard setting. Each crystal was relaxed beforehand in r²SCAN+rVV10 in VASP. The learned potential PET-MAD ranked its faces and endings, and with D3 chose the arrangement, and but for magnetic metals and some other magnets set the film's thinning and inner displacements and each slab's far face, which DFT holds as they are. r²SCAN+rVV10 in our DFT code (PAW, 480 eV, dipole correction) relaxed up to 6 Å on each side of the interface, and the same atoms of each slab alone, for up to three pairs of endings. The values are those of the pair with the highest work of separation less the cost of its two cuts, which is the potential's less what the bare slabs gain in DFT. Band edges are those of the unstrained bulk crystals in HSE06, plus any spin–orbit shift from r²SCAN in VASP, lined up by the atoms' potentials in each slab's middle, and followed to the interface along any field there.", "check_against_measurements": {"summary": "The valence offsets were compared with published measurements on 103 pairs, whatever face was measured, and the conduction offsets on 40, many of them derived from measured gaps. They were 0.91 and 0.93 eV off (root mean square). Half of the valence offsets were within 0.38 eV, but 19 missed by over 1 eV, and the worst by 3.9 eV. Sorted afterwards, those with a face that is said to be made neutral by a partly filled plane, or with a warning of a field, did no better than predicting no change, and those with a gap of over 6 eV were about 1.2 eV off. The work and the dipole are unchecked. About a fifth of the library was added after this comparison: most of its magnets, ordered alloys and semimetals, every crystal of over 24 atoms, and those with Pr, Nd or a noble gas.", "properties": {"valence offset": {"bar": "missed, with a mean error in a change of 0.92 eV, against a bar of 0.35 and 1.76 for predicting no change", "least_change_taken_as_resolved": "0.95 eV"}, "conduction offset": {"bar": "missed, with a mean error in a change of 0.70 eV, against a bar of 0.35 and 1.42 for predicting no change", "least_change_taken_as_resolved": "0.95 eV"}}}, "known_limit": "Our DFT code often warns that a k-mesh, which is shifted off Γ, lacks the crystal's symmetry. For 107 bulk crystals with that warning, the HSE06 gaps were within 0.1 eV of VASP's. Its effect on the slabs is untested.", "warnings": ["Nothing tests how far the two crystals would react in time, or whether this interface could be grown. Other faces, endings or oxygen contents can give very different values."], "substrate": {"formula": "GaAs", "space_group": "F-43m", "lattice_lengths_A": [5.65, 5.65, 5.65], "face": "(110)", "cells_in_the_ending": 1, "outer_planes_before_relaxing": "GaAs, GaAs at 2.0 Å", "on_the_relaxed_bare_face": "each element's outermost atom lies at a depth of 0.0 Å for As and 0.7 Å for Ga", "hse06_gap_eV": 1.31, "r2scan_rvv10_gap_without_spin_orbit_coupling_eV": 1.02, "spin_orbit_coupling_included": true, "bare_ionisation_energy_eV": 5.17, "bare_electron_affinity_eV": 3.86}, "film": {"formula": "MoSe2", "space_group": "P6_3/mmc", "lattice_lengths_A": [3.31, 3.31, 13.126], "face": "(0001)", "cells_in_the_ending": 1, "outer_planes_before_relaxing": "Se, Mo at 1.7 Å", "on_the_relaxed_bare_face": "each element's outermost atom lies at a depth of 0.0 Å for Se and 1.7 Å for Mo", "note": "The lattice lengths are the unstrained crystal's, and the bare levels the strained film's.", "hse06_gap_eV": 1.4, "r2scan_rvv10_gap_without_spin_orbit_coupling_eV": 1.0, "spin_orbit_coupling_included": true, "bare_ionisation_energy_eV": 5.28, "bare_electron_affinity_eV": 3.88}, "fit": "10 cells of MoSe₂(0001) on 4 of GaAs(110), with [1-100] along [001], in 90.3 Å² and 216 atoms; the film is strained by −1.5% and −3.4% in the plane and +1.6% along its normal", "values": {"valence_offset_eV": -0.07, "conduction_offset_eV": 0.02, "work_of_separation_J_per_m2": 0.26, "shortest_distance_across_A": 3.52, "interface_dipole_eV": 0.04, "alignment": "between types I and II, as the two conduction edges are nearly level"}, "standard_errors": {}, "definitions": {"valence_offset_eV": "The film's valence edge less the substrate's.", "conduction_offset_eV": "The film's conduction edge less the substrate's.", "work_of_separation_J_per_m2": "The energy to part the interface into two relaxed slabs, with the film still strained.", "shortest_distance_across_A": "The shortest distance between an atom of the substrate and one of the film.", "interface_dipole_eV": "How far joining raises the film's levels against the substrate's, from where a common vacuum level puts them."}, "search": ["the learned potential PET-MAD, with D3's dispersion, relaxed 32 placings, and has a work of separation of 0.29 J/m² for this one", "GaAs ends, before relaxing and in one cell of its face, in GaAs, GaAs at 2.0 Å", "MoSe₂ ends, before relaxing and in one cell of its face, in Se, Mo at 1.7 Å"], "other_endings": [], "bonding": "shortest distance across 3.52 Å (Se–As, the film's atom first); contacts within 1.17 times their covalent radii and 0.7 Å of both atoms' shortest: none", "structure": {"cell_A": [[0.0, 5.65, 0.0], [-15.98, 0.0, 0.0], [0.0, 0.0, 64.0]], "symbols": "Ga As Ga As Ga As Ga As Ga As Ga As Ga As Ga As Ga As Ga As Ga As Ga As Ga As Ga As Ga As Ga As Ga As Ga As Ga As Ga As Ga As Ga As Ga As Ga As Ga As Ga As Ga As Ga As Ga As Ga As Ga As Ga As Ga As Ga As Ga As Ga As Ga As Ga As Ga As Ga As Ga As Ga As Ga As Ga As Ga As Ga As Ga As Ga As Se Mo Se Se Mo Se Se Mo Se Se Mo Se Se Mo Se Se Mo Se Se Mo Se Se Mo Se Se Mo Se Se Mo Se Se Mo Se Se Mo Se Se Mo Se Se Mo Se Se Mo Se Se Mo Se Se Mo Se Se Mo Se Se Mo Se Se Mo Se Se Mo Se Se Mo Se Se Mo Se Se Mo Se Se Mo Se Se Mo Se Se Mo Se Se Mo Se Se Mo Se Se Mo Se Se Mo Se Se Mo Se Se Mo Se Se Mo Se Se Mo Se Se Mo Se Se Mo Se Se Mo Se Se Mo Se Se Mo Se", "substrate_atoms": 96, "positions_from_the_learned_potential_A": [[-9.99, 2.42, 8.17], [-11.99, 1.23, 7.5], [-11.99, 0.01, 9.66], [-9.99, 4.25, 9.76], [-9.99, 2.81, 11.76], [-11.99, 1.39, 11.72], [-11.98, 0.0, 13.74], [-9.99, 4.24, 13.74], [-9.99, 2.82, 15.73], [-11.98, 1.41, 15.73], [-11.98, 0.0, 17.73], [-9.99, 4.24, 17.73], [-9.99, 2.82, 19.73], [-11.98, 1.41, 19.73], [-11.98, 0.0, 21.73], [-9.99, 4.24, 21.73], [-9.99, 2.82, 23.72], [-11.98, 1.41, 23.72], [-11.98, 5.64, 25.71], [-9.98, 4.22, 25.73], [-9.99, 2.85, 27.79], [-11.99, 1.43, 27.71], [-11.99, 5.28, 29.31], [-9.99, 4.07, 29.93], [-6.0, 2.42, 8.17], [-8.0, 1.23, 7.5], [-7.99, 0.01, 9.66], [-6.0, 4.25, 9.76], [-5.99, 2.81, 11.76], [-7.99, 1.39, 11.72], [-7.99, 0.0, 13.74], [-5.99, 4.24, 13.74], [-5.99, 2.82, 15.73], [-7.99, 1.41, 15.73], [-7.99, 0.0, 17.73], [-5.99, 4.24, 17.73], [-5.99, 2.82, 19.73], [-7.99, 1.41, 19.73], [-7.99, 0.0, 21.73], [-5.99, 4.24, 21.73], [-5.99, 2.82, 23.72], [-7.99, 1.41, 23.72], [-7.99, 5.64, 25.71], [-5.99, 4.22, 25.73], [-5.99, 2.85, 27.79], [-7.99, 1.43, 27.71], [-7.98, 5.28, 29.31], [-5.98, 4.07, 29.94], [-2.0, 2.42, 8.17], [-4.0, 1.23, 7.5], [-4.0, 0.01, 9.66], [-2.0, 4.25, 9.76], [-2.0, 2.81, 11.76], [-4.0, 1.39, 11.72], [-3.99, 0.0, 13.74], [-2.0, 4.24, 13.74], [-2.0, 2.82, 15.73], [-3.99, 1.41, 15.73], [-3.99, 0.0, 17.73], [-2.0, 4.24, 17.73], [-2.0, 2.82, 19.73], [-3.99, 1.41, 19.73], [-3.99, 0.0, 21.73], [-2.0, 4.24, 21.73], [-2.0, 2.82, 23.72], [-3.99, 1.41, 23.72], [-3.99, 5.64, 25.71], [-2.0, 4.22, 25.73], [-2.0, 2.85, 27.79], [-3.99, 1.43, 27.71], [-3.99, 5.27, 29.3], [-2.0, 4.06, 29.95], [-13.99, 2.42, 8.17], [-0.01, 1.23, 7.5], [-0.0, 0.01, 9.66], [-13.98, 4.25, 9.76], [-13.98, 2.81, 11.76], [-0.0, 1.39, 11.72], [-15.98, 0.0, 13.74], [-13.98, 4.24, 13.74], [-13.98, 2.82, 15.73], [0.0, 1.41, 15.73], [0.0, 0.0, 17.73], [-13.98, 4.24, 17.73], [-13.98, 2.82, 19.73], [-15.98, 1.41, 19.73], [-15.98, 0.0, 21.73], [-13.98, 4.24, 21.73], [-13.98, 2.82, 23.72], [0.0, 1.41, 23.72], [-15.98, 5.64, 25.71], [-13.98, 4.22, 25.73], [-13.98, 2.85, 27.79], [-0.0, 1.43, 27.71], [-0.01, 5.27, 29.3], [-13.99, 4.07, 29.94], [-8.34, 1.74, 56.5], [-6.75, 2.69, 54.81], [-8.35, 1.74, 53.14], [-6.75, 2.66, 49.84], [-8.35, 1.72, 48.15], [-6.75, 2.66, 46.47], [-8.35, 1.72, 43.16], [-6.75, 2.67, 41.48], [-8.35, 1.72, 39.79], [-6.75, 2.65, 36.51], [-8.35, 1.69, 34.84], [-6.77, 2.64, 33.15], [-11.54, 1.74, 56.5], [-9.94, 2.69, 54.81], [-11.54, 1.74, 53.14], [-9.95, 2.66, 49.84], [-11.55, 1.72, 48.15], [-9.95, 2.66, 46.47], [-11.55, 1.72, 43.16], [-9.95, 2.67, 41.48], [-11.55, 1.72, 39.79], [-9.95, 2.65, 36.51], [-11.54, 1.69, 34.84], [-9.94, 2.63, 33.17], [-9.94, 4.56, 56.5], [-8.35, 5.51, 54.81], [-9.95, 4.56, 53.14], [-8.35, 5.49, 49.84], [-9.95, 4.54, 48.15], [-8.35, 5.49, 46.47], [-9.95, 4.55, 43.16], [-8.35, 5.5, 41.48], [-9.95, 4.55, 39.79], [-8.35, 5.46, 36.51], [-9.95, 4.52, 34.83], [-8.35, 5.47, 33.14], [-14.74, 1.74, 56.5], [-13.14, 2.69, 54.81], [-14.74, 1.74, 53.14], [-13.15, 2.66, 49.84], [-14.74, 1.72, 48.15], [-13.15, 2.66, 46.47], [-14.74, 1.72, 43.16], [-13.14, 2.67, 41.48], [-14.74, 1.72, 39.79], [-13.15, 2.65, 36.51], [-14.74, 1.71, 34.82], [-13.12, 2.64, 33.15], [-13.14, 4.56, 56.5], [-11.54, 5.51, 54.81], [-13.14, 4.56, 53.14], [-11.55, 5.49, 49.84], [-13.15, 4.54, 48.15], [-11.55, 5.49, 46.47], [-13.14, 4.55, 43.16], [-11.55, 5.5, 41.48], [-13.14, 4.55, 39.79], [-11.55, 5.46, 36.51], [-13.14, 4.53, 34.82], [-11.54, 5.48, 33.14], [-1.95, 1.74, 56.5], [-0.36, 2.69, 54.81], [-1.96, 1.74, 53.14], [-0.36, 2.66, 49.84], [-1.96, 1.72, 48.15], [-0.36, 2.66, 46.47], [-1.96, 1.72, 43.16], [-0.36, 2.67, 41.48], [-1.96, 1.72, 39.79], [-0.36, 2.66, 36.5], [-1.96, 1.72, 34.82], [-0.35, 2.66, 33.13], [-0.35, 4.56, 56.5], [-14.74, 5.51, 54.81], [-0.36, 4.56, 53.14], [-14.74, 5.49, 49.84], [-0.36, 4.54, 48.15], [-14.74, 5.49, 46.47], [-0.36, 4.55, 43.16], [-14.74, 5.5, 41.48], [-0.36, 4.55, 39.79], [-14.74, 5.48, 36.5], [-0.36, 4.53, 34.81], [-14.74, 5.49, 33.14], [-5.15, 1.74, 56.5], [-3.55, 2.69, 54.81], [-5.15, 1.74, 53.14], [-3.56, 2.66, 49.84], [-5.16, 1.72, 48.15], [-3.56, 2.66, 46.47], [-5.15, 1.72, 43.16], [-3.56, 2.67, 41.48], [-5.15, 1.72, 39.79], [-3.55, 2.66, 36.5], [-5.15, 1.71, 34.82], [-3.56, 2.66, 33.13], [-3.55, 4.56, 56.5], [-1.96, 5.51, 54.81], [-3.55, 4.56, 53.14], [-1.96, 5.49, 49.84], [-3.56, 4.54, 48.15], [-1.96, 5.49, 46.47], [-3.56, 4.55, 43.16], [-1.96, 5.5, 41.48], [-3.56, 4.55, 39.79], [-1.96, 5.49, 36.49], [-3.55, 4.53, 34.81], [-1.96, 5.49, 33.14], [-6.75, 4.56, 56.5], [-5.15, 5.51, 54.81], [-6.75, 4.56, 53.14], [-5.16, 5.49, 49.84], [-6.75, 4.54, 48.15], [-5.16, 5.49, 46.47], [-6.75, 4.55, 43.16], [-5.15, 5.5, 41.48], [-6.75, 4.55, 39.79], [-5.15, 5.48, 36.5], [-6.75, 4.52, 34.82], [-5.15, 5.49, 33.14]], "relaxed_positions_A": [[-9.99, 2.42, 8.17], [-11.99, 1.23, 7.5], [-11.99, 0.01, 9.66], [-9.99, 4.25, 9.76], [-9.99, 2.81, 11.76], [-11.99, 1.39, 11.72], [-11.98, 0.0, 13.74], [-9.99, 4.24, 13.74], [-9.99, 2.82, 15.73], [-11.98, 1.41, 15.73], [-11.98, 0.0, 17.73], [-9.99, 4.24, 17.73], [-9.99, 2.82, 19.73], [-11.98, 1.41, 19.73], [-11.98, 0.0, 21.73], [-9.99, 4.24, 21.73], [-9.99, 2.82, 23.72], [-11.98, 1.41, 23.72], [-11.98, 5.64, 25.71], [-9.99, 4.22, 25.73], [-9.99, 2.85, 27.79], [-11.99, 1.43, 27.71], [-11.99, 5.26, 29.29], [-9.99, 4.07, 29.93], [-6.0, 2.42, 8.17], [-8.0, 1.23, 7.5], [-7.99, 0.01, 9.66], [-6.0, 4.25, 9.76], [-5.99, 2.81, 11.76], [-7.99, 1.39, 11.72], [-7.99, 0.0, 13.74], [-5.99, 4.24, 13.74], [-5.99, 2.82, 15.73], [-7.99, 1.41, 15.73], [-7.99, 0.0, 17.73], [-5.99, 4.24, 17.73], [-5.99, 2.82, 19.73], [-7.99, 1.41, 19.73], [-7.99, 0.0, 21.73], [-5.99, 4.24, 21.73], [-5.99, 2.82, 23.72], [-7.99, 1.41, 23.72], [-7.99, 5.64, 25.71], [-5.99, 4.22, 25.74], [-5.99, 2.85, 27.79], [-7.99, 1.43, 27.71], [-7.99, 5.26, 29.29], [-5.98, 4.06, 29.93], [-2.0, 2.42, 8.17], [-4.0, 1.23, 7.5], [-4.0, 0.01, 9.66], [-2.0, 4.25, 9.76], [-2.0, 2.81, 11.76], [-4.0, 1.39, 11.72], [-3.99, 0.0, 13.74], [-2.0, 4.24, 13.74], [-2.0, 2.82, 15.73], [-3.99, 1.41, 15.73], [-3.99, 0.0, 17.73], [-2.0, 4.24, 17.73], [-2.0, 2.82, 19.73], [-3.99, 1.41, 19.73], [-3.99, 0.0, 21.73], [-2.0, 4.24, 21.73], [-2.0, 2.82, 23.72], [-3.99, 1.41, 23.72], [-3.99, 5.64, 25.71], [-2.0, 4.22, 25.74], [-2.0, 2.85, 27.79], [-3.99, 1.43, 27.71], [-3.99, 5.26, 29.29], [-2.0, 4.06, 29.94], [-13.99, 2.42, 8.17], [-0.01, 1.23, 7.5], [-0.0, 0.01, 9.66], [-13.98, 4.25, 9.76], [-13.98, 2.81, 11.76], [-0.0, 1.39, 11.72], [-15.98, 0.0, 13.74], [-13.98, 4.24, 13.74], [-13.98, 2.82, 15.73], [0.0, 1.41, 15.73], [0.0, 0.0, 17.73], [-13.98, 4.24, 17.73], [-13.98, 2.82, 19.73], [-15.98, 1.41, 19.73], [-15.98, 0.0, 21.73], [-13.98, 4.24, 21.73], [-13.98, 2.82, 23.72], [0.0, 1.41, 23.72], [-15.98, 5.64, 25.71], [-13.98, 4.22, 25.74], [-13.98, 2.85, 27.79], [-0.0, 1.43, 27.71], [-0.0, 5.26, 29.29], [-13.99, 4.06, 29.93], [-8.35, 1.73, 56.47], [-6.75, 2.67, 54.79], [-8.35, 1.72, 53.12], [-6.76, 2.65, 49.82], [-8.35, 1.7, 48.13], [-6.76, 2.65, 46.45], [-8.35, 1.71, 43.14], [-6.75, 2.66, 41.46], [-8.35, 1.71, 39.77], [-6.75, 2.65, 36.52], [-8.35, 1.7, 34.85], [-6.76, 2.64, 33.15], [-11.54, 1.73, 56.47], [-9.95, 2.67, 54.79], [-11.54, 1.72, 53.12], [-9.95, 2.65, 49.82], [-11.55, 1.7, 48.13], [-9.95, 2.65, 46.45], [-11.55, 1.71, 43.14], [-9.95, 2.66, 41.46], [-11.55, 1.71, 39.77], [-9.95, 2.65, 36.53], [-11.54, 1.7, 34.85], [-9.95, 2.63, 33.16], [-9.94, 4.55, 56.47], [-8.35, 5.5, 54.79], [-9.95, 4.55, 53.12], [-8.35, 5.48, 49.82], [-9.95, 4.53, 48.13], [-8.35, 5.48, 46.45], [-9.95, 4.54, 43.14], [-8.35, 5.48, 41.46], [-9.95, 4.54, 39.77], [-8.35, 5.46, 36.51], [-9.95, 4.51, 34.83], [-8.35, 5.48, 33.15], [-14.74, 1.73, 56.47], [-13.14, 2.67, 54.79], [-14.74, 1.72, 53.12], [-13.15, 2.65, 49.82], [-14.75, 1.7, 48.13], [-13.15, 2.65, 46.45], [-14.74, 1.71, 43.14], [-13.15, 2.66, 41.46], [-14.74, 1.71, 39.77], [-13.14, 2.65, 36.52], [-14.74, 1.71, 34.84], [-13.13, 2.64, 33.15], [-13.14, 4.55, 56.47], [-11.54, 5.5, 54.79], [-13.14, 4.55, 53.12], [-11.55, 5.48, 49.82], [-13.15, 4.53, 48.13], [-11.55, 5.48, 46.45], [-13.14, 4.54, 43.14], [-11.55, 5.48, 41.46], [-13.15, 4.54, 39.77], [-11.55, 5.46, 36.51], [-13.14, 4.52, 34.83], [-11.55, 5.48, 33.15], [-1.95, 1.73, 56.47], [-0.36, 2.67, 54.79], [-1.96, 1.72, 53.12], [-0.36, 2.65, 49.82], [-1.96, 1.7, 48.13], [-0.36, 2.65, 46.45], [-1.96, 1.71, 43.14], [-0.36, 2.66, 41.46], [-1.96, 1.71, 39.77], [-0.36, 2.66, 36.52], [-1.96, 1.72, 34.83], [-0.35, 2.65, 33.14], [-0.36, 4.55, 56.47], [-14.74, 5.5, 54.79], [-0.36, 4.55, 53.12], [-14.75, 5.48, 49.82], [-0.36, 4.53, 48.13], [-14.75, 5.48, 46.45], [-0.36, 4.54, 43.14], [-14.74, 5.48, 41.46], [-0.36, 4.54, 39.77], [-14.74, 5.48, 36.51], [-0.36, 4.53, 34.82], [-14.74, 5.49, 33.15], [-5.15, 1.73, 56.47], [-3.55, 2.67, 54.79], [-5.15, 1.72, 53.12], [-3.56, 2.65, 49.82], [-5.16, 1.7, 48.13], [-3.56, 2.65, 46.45], [-5.15, 1.71, 43.14], [-3.56, 2.66, 41.46], [-5.16, 1.71, 39.77], [-3.55, 2.66, 36.52], [-5.15, 1.71, 34.84], [-3.56, 2.65, 33.14], [-3.55, 4.55, 56.47], [-1.96, 5.5, 54.79], [-3.56, 4.55, 53.12], [-1.96, 5.48, 49.82], [-3.56, 4.53, 48.13], [-1.96, 5.48, 46.45], [-3.56, 4.54, 43.14], [-1.96, 5.48, 41.46], [-3.56, 4.54, 39.77], [-1.96, 5.48, 36.51], [-3.55, 4.53, 34.82], [-1.96, 5.5, 33.15], [-6.75, 4.55, 56.47], [-5.15, 5.5, 54.79], [-6.75, 4.55, 53.12], [-5.16, 5.48, 49.82], [-6.76, 4.53, 48.13], [-5.16, 5.48, 46.45], [-6.75, 4.54, 43.14], [-5.16, 5.48, 41.46], [-6.75, 4.54, 39.77], [-5.15, 5.47, 36.51], [-6.75, 4.52, 34.83], [-5.15, 5.49, 33.15]], "largest_force_eV_per_A": 0.041}, "run_times": ["structure search with the learned potential PET-MAD and D3 (216 atoms): 326 s on 16 vCPUs (AMD EPYC).", "r²SCAN+rVV10 potentials and edges of a bulk crystal in our DFT code, 2 runs (2 to 6 atoms): 5 to 9 s each on 16 vCPUs (AMD EPYC, Intel Xeon).", "HSE06 band edges of a bulk crystal in our DFT code, 2 runs (2 to 6 atoms): 9 to 11 s each on 16 vCPUs (AMD EPYC, Intel Xeon).", "r²SCAN+rVV10 relaxation of a slab in our DFT code (216 atoms): 734 s on 60 vCPUs (AMD EPYC).", "r²SCAN+rVV10 single point of a slab in our DFT code (216 atoms): 285 s on 60 vCPUs (AMD EPYC).", "r²SCAN+rVV10 relaxation of a slab in our DFT code, 2 runs (96 to 120 atoms): 87 to 259 s each on 16 vCPUs (AMD EPYC).", "r²SCAN+rVV10 single point of a slab in our DFT code, 2 runs (96 to 120 atoms): 82 to 113 s each on 16 vCPUs (AMD EPYC)."]}